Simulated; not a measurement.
{"reaction": "Co(CH2CHCH2)(CO)3 + SiH3N(CH3)2 → Co(N(CH3)2)(CO)3 + SiH3CH2CHCH2", "what": "Exchange of ligands in the gas: CH2CHCH2 on Co changes places with N(CH3)2 on the Si of SiH3N(CH3)2.", "abbreviations": {"CH2CHCH2": "allyl"}, "about": "One reaction of two uncharged molecules in the gas. The first is a precursor for atomic layer or chemical vapour deposition, a fragment of one or the product of its earlier exchanges, and the other a co-reactant, etchant, by-product or radical that it may meet. Such reactions run where doses overlap, and are only analogues of those on a surface. The reaction was listed by rule, so the same pair may react faster in another way, and its molecules may never have been made. Each is taken as a monomer, though some, such as BH3 and many of Al's, dimerise. Formulas show which atoms are joined, and no multiple bonds.", "method": {"program": "PySCF 2.15.1, in Gaussian basis sets with density fitting. Elements beyond Kr have scalar-relativistic core potentials, and lighter ones no relativity.", "search": "The learned potential OrbMol-v2 searched each molecule's shapes, conformers and spins. It sought the path from random guesses with the bonds half made, and by drawing the free molecules together, and followed each saddle down on both sides. Isomers of one complex are taken to interconvert freely.", "structures": "The lowest few forms of each molecule and the lowest path's saddles were relaxed in ωB97X-D3(BJ), in def2-TZVP with def2-SVP on C and H. So were that path's intermediates, and the reactants' complex and the deepest one where the potential binds them by over 34 kJ/mol, in one whole spin. That functional also gave the harmonic vibrations (by finite differences), the dipoles, the Mayer bond orders and the Hirshfeld charges, whose free atoms are spherical, spin-restricted Hartree–Fock ones.", "energies": "Single points on those structures in def2-TZVPD, with no counterpoise correction. ωB97M-V is the main method, and each molecule has the spin that is lowest in it. Open shells are unrestricted, and so is a singlet saddle, pair's complex or molecule with a partly filled d shell, where ωB97X-D3(BJ) finds that lower. Those states were tested for stability only in that functional, from which the others start. The d⁰ molecules of Cr, Ru and Os were tested too, unless a doubt says otherwise, but are taken as open shells only where all four functionals prefer that by 8 kJ/mol or more, since exact exchange favours it. Other singlet molecules are restricted and untested. r²SCAN has no exact exchange, and usually puts barriers too low. Spin–orbit coupling is left out, but for the levels of free O, OH and halogen atoms, which are from separate first-order PBE0 runs in our DFT code.", "thermal_terms": "Ideal gases at 1 bar, of rigid rotors with unscaled harmonic vibrations, each in one conformer. The entropy of modes under about 100 cm⁻¹ is damped by Grimme's formula. All the methods share these terms.", "rates": "Transition-state theory from the free reactants over each saddle, with Eckart's tunnelling. That is in series with their meeting, as hard spheres 5 Å across, and with the products' parting, by detailed balance with such a meeting (or for a single product, with its falling apart at kT/h). They're forward rates, in the limit of high pressure, with any complex in a steady state. An error of 10 kJ/mol changes one eightfold at 300 °C. The shared entropies' error can be tenfold too, and isn't in the spread."}, "known_errors": ["Against measurements on small molecules, ωB97M-V missed three of our five marks. Its reaction enthalpies are off by 7 kJ/mol on average (8%) in 27 cases with no transition metal, which passed, and by 20 (24%) in 14 with one, which missed. Its 16 rates of abstraction are off threefold on average, which passed. Its 12 other rates are off twentyfold, and their changes between like cases by 106%, which missed. The worst are its only two of transition metals: Ti(NMe2)4 with NH3 is ten million times too slow, for no known reason, and Fe(CO)4 with H2, which changes spin, 20,000 times too fast. Its 20 activation energies are off by 7 kJ/mol (42%), which missed. In that order CCSD(T), which lacks that Ti case, is off by 6%, 16%, elevenfold, eightfold and 21%. Four more cases have no calculated rate. Nearly all the rates are of silanes and germanes, and none is of Mo, W, Ru, Rh or Ir, nor of an exchange between centres, a silylation, an addition to an oxo or a transfer of O.", "In 47 random cases with a rate, most of them small, a separate search from other random starts gave one over ten times higher in 1 (2%), by 300,000 times, and over ten times lower in 2.", "DFT refines only the potential's lowest saddle for a stage, unless that fails. "], "molecules": {"Co(CH2CHCH2)(CO)3": {"spin": "singlet", "reacting_bonds": ["Co–C 1.99 Å, order 0.48; summed over that group's 3 donor atoms, 1.93"], "charges_e": ["Co -0.02"], "dipole_D": 1.75, "symmetry_number": 1}, "SiH3N(CH3)2": {"spin": "singlet", "reacting_bonds": ["Si–N 1.72 Å, order 1.11"], "charges_e": ["Si +0.34"], "dipole_D": 1.06, "symmetry_number": 1}, "Co(N(CH3)2)(CO)3": {"spin": "triplet", "other_spins_over_it_kJ_mol": {"singlet": {"ωB97M-V": 21.5, "PW6B95-D3(BJ)": 17.6, "PBE0-D3(BJ)": 17.2, "r²SCAN-D4": -15.7}}, "reacting_bonds": ["Co–N 1.85 Å, order 0.86"], "charges_e": ["Co +0.07"], "dipole_D": 0.38, "symmetry_number": 1}, "SiH3CH2CHCH2": {"spin": "singlet", "reacting_bonds": ["Si–C 1.88 Å, order 1.03"], "charges_e": ["Si +0.31"], "dipole_D": 0.57, "symmetry_number": 1}}, "reaction_enthalpy_at_298_K_kJ_mol": {"ωB97M-V": 102.8, "PW6B95-D3(BJ)": 99.9, "PBE0-D3(BJ)": 100.6, "r²SCAN-D4": 133.0, "range": "33.1 kJ/mol, 30% of their mean size", "signs": "agree"}, "of_which_zero_point_kJ_mol": -13.0, "reaction_entropy_at_298_K_J_mol_K": 53.6, "ωB97M-V_reaction_free_energy_at_1_bar_kJ_mol": {"100 °C": 83.5, "200 °C": 79.0, "300 °C": 74.4, "400 °C": 70.0}, "paths": [{"whole_spin": "singlet", "tries": 264, "path": "The lowest found. A lower one may exist.", "stages": [{"saddle_between": "the reactants' complex and an intermediate with both the old and the new bonds, by descents in DFT", "imaginary_mode_cm-1": "253i", "enthalpy_over_the_free_reactants_at_298_K_kJ_mol": {"ωB97M-V": 180.2, "PW6B95-D3(BJ)": 172.5, "PBE0-D3(BJ)": 169.1, "r²SCAN-D4": 177.9, "range": "11.1 kJ/mol, 6% of their mean size", "signs": "agree"}, "of_which_zero_point_kJ_mol": 5.7, "entropy_at_298_K_J_mol_K": -210.3, "parting": ["Co–C 2.19 Å, order 0.51; summed over that group's 3 donor atoms, 0.87", "Si–N 1.90 Å, order 0.71"], "forming": ["Co–N 2.09 Å, order 0.43", "Si–C 2.16 Å, order 0.64"], "charge_on_the_first_reactants_atoms_e": 0.12, "structure_Å": "Co 0.00 0.00 0.00; C -1.66 2.22 -1.65; H -2.73 2.27 -1.41; H -1.39 2.95 -2.43; C -1.19 0.90 -1.94; H -0.37 0.83 -2.67; C -1.63 -0.32 -1.42; H -1.33 -1.25 -1.91; H -2.61 -0.35 -0.93; C 0.74 -1.24 1.02; O 1.23 -2.03 1.68; C -1.36 0.04 1.19; O -2.20 -0.06 1.94; C 1.25 -0.35 -1.24; O 2.04 -0.59 -2.03; C 1.22 2.10 1.50; H 1.57 3.12 1.71; H 0.55 1.80 2.31; H 2.09 1.42 1.49; N 0.51 2.02 0.20; C 1.43 2.57 -0.82; H 2.39 2.02 -0.83; H 0.98 2.50 -1.82; H 1.65 3.63 -0.61; Si -1.02 3.14 0.20; H -0.43 3.90 1.39; H -2.17 2.51 0.91; H -1.34 4.41 -0.54"}], "lowest_complexes_found": [{"what": "the products' complex", "enthalpy_over_the_free_reactants_at_298_K_kJ_mol": {"ωB97M-V": 95.4, "PW6B95-D3(BJ)": 103.1, "PBE0-D3(BJ)": 102.1, "r²SCAN-D4": 104.8, "range": "9.4 kJ/mol, 9% of their mean size", "signs": "agree"}, "entropy_at_298_K_J_mol_K": -208.4, "parting": ["Co–C 2.11 Å, order 0.55; summed over that group's 3 donor atoms, 1.13", "Si–N 2.57 Å, order 0.15"], "forming": ["Co–N 1.98 Å, order 0.69", "Si–C 1.89 Å, order 1.01"], "charge_on_the_first_reactants_atoms_e": 0.17}]}, {"whole_spin": "triplet", "tries": 216, "path": "The lowest found. A lower one may exist.", "stages": [{"saddle_between": "the reactants' complex and the products' complex, by descents on the potential, whose saddle is like this one", "imaginary_mode_cm-1": "51i", "enthalpy_over_the_free_reactants_at_298_K_kJ_mol": {"ωB97M-V": 161.1, "PW6B95-D3(BJ)": 169.1, "PBE0-D3(BJ)": 178.5, "r²SCAN-D4": 242.9, "range": "81.8 kJ/mol, 44% of their mean size", "signs": "agree"}, "of_which_zero_point_kJ_mol": -6.9, "entropy_at_298_K_J_mol_K": -163.9, "parting": ["Co–C 2.57 Å, order 0.17; summed over that group's 3 donor atoms, 0.25", "Si–N 1.87 Å, order 0.68"], "forming": ["Co–N 2.05 Å, order 0.44", "Si–C 2.12 Å, order 0.69"], "charge_on_the_first_reactants_atoms_e": 0.19, "spin_on_them": 1.93, "structure_Å": "Co 0.00 0.00 0.00; C -2.15 2.42 -1.57; H -2.19 2.66 -0.51; H -2.11 3.28 -2.26; C -2.22 1.17 -2.04; H -2.24 1.04 -3.13; C -2.22 -0.11 -1.28; H -3.15 -0.66 -1.51; H -2.30 0.06 -0.19; C -0.25 -1.53 1.15; O -0.40 -2.46 1.78; C -0.72 1.37 1.18; O -1.07 2.12 1.96; C 1.87 0.42 0.42; O 2.96 0.69 0.58; C 1.55 -1.95 -1.64; H 2.48 -1.49 -1.27; H 1.24 -2.74 -0.94; H 1.76 -2.43 -2.61; N 0.49 -0.94 -1.76; C 0.88 0.05 -2.78; H 0.97 -0.44 -3.77; H 0.13 0.85 -2.85; H 1.86 0.50 -2.54; Si -1.16 -1.69 -2.21; H -1.71 -2.63 -1.16; H -0.41 -2.79 -2.99; H -1.96 -1.28 -3.42"}]}], "rates": {"whole_spin": "triplet", "°C": [100, 200, 300, 400], "log10_rate_constant_cm3_per_molecule_and_s": {"ωB97M-V": [-37.6, -32.7, -29.5, -27.2], "PW6B95-D3(BJ)": [-38.7, -33.6, -30.2, -27.8], "PBE0-D3(BJ)": [-40.0, -34.6, -31.0, -28.5], "r²SCAN-D4": [-49.0, -41.7, -36.9, -33.5], "range": [11.4, 9.0, 7.4, 6.3]}, "ωB97M-V_log10_chance_per_collision": [-28.1, -23.2, -20.0, -17.8], "ωB97M-V_limited_at_300_°C_by": "a saddle", "ωB97M-V_tunnelling_factor_at_the_highest_saddle": [1.0, 1.0, 1.0, 1.0]}, "doubts": ["Some of these results are doubtful; see the notes after them."], "notes_on_the_results": {"doubts": ["Co(N(CH3)2)(CO)3 is lower as a singlet in r²SCAN-D4 (16 kJ/mol), but every method's values are for the triplet.", "In DFT the singlet path stops at an intermediate, and the rest of the way wasn't followed, so a higher saddle may have been missed.", "The rate is the triplet path's, which the reactants in their lowest spins can reach only by a change of spin. That crossing wasn't calculated, and can make it far slower.", "The singlet path, which the reactants enter with no crossing, gives a log10 rate constant of -33.5 at 300 °C in ωB97M-V, which is what would remain if they never crossed on the way in."]}, "run_times": ["search over shapes, conformers and spins, with the learned potential OrbMol-v2, 4 runs (12 to 16 atoms): 20 to 84 s each on 4 vCPUs (AMD EPYC, Intel Xeon).", "ωB97X-D3(BJ) relaxations and vibrations, and single points in four functionals, in PySCF, 2 runs (15 to 16 atoms): 2,497 to 4,622 s each on 8 vCPUs (AMD EPYC).", "ωB97X-D3(BJ) relaxations and vibrations, and single points in four functionals, in PySCF, 2 runs (12 to 13 atoms): 223 to 245 s each on 4 vCPUs (AMD EPYC, Intel Xeon).", "search for a reaction's path, with the learned potential OrbMol-v2, 6 runs (28 atoms): 1,128 to 2,325 s each on 16 vCPUs (AMD EPYC, Intel Xeon).", "ωB97X-D3(BJ) saddle search and vibrations, and single points in four functionals, in PySCF, 2 runs (28 atoms): 6,534 to 10,505 s each on 16 vCPUs (AMD EPYC).", "ωB97X-D3(BJ) relaxation of a complex, its vibrations, and single points in four functionals, in PySCF (28 atoms): 7,370 s on 16 vCPUs (AMD EPYC)."]}